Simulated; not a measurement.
{"formula": "Mg2TaN3", "space_group": "C2/c", "property": "phonon spectrum", "method": {"name": "harmonic phonons by finite displacements in r²SCAN", "program": "The DFT code for the forces and phonopy 4.13 for the interpolation, with our own scripts for the force constants and sums", "known_error": "In our tests of r²SCAN on insulators without moments, the highest optical frequency at Γ, without any longitudinal shift, was typically 1.3% from the measured one (91 crystals) and the entropy at 298 K 1.2% (62), with nine in ten within about 6 and 4%, but one soft polar mode was 30% too low."}, "notes": ["The force constants are from frozen waves at 6 distinct wavevectors, on a superlattice that is at least 11 Å across.", "The LO–TO splitting is from Born charges and ε∞ found by perturbation theory with r²SCAN.", "The optical frequencies at Γ are without the shift of the longitudinal modes.", "The sums over the modes are given whether or not the crystal survives to each temperature, and leave out anharmonicity and thermal expansion.", "An instability between the calculated wavevectors could be missed, as could a weak one to a uniform strain.", "The Debye temperature is that of a Debye spectrum with the same mean frequency, and can lie far from the usual one, which rests on the sound waves.", "The dispersion's lines are in the reciprocal axes of the conventional cell, and run from Γ up to the wave that doubles the primitive cell. A point with * is interpolated, which is least sure for the lowest branches, and can make a real mode imaginary. At ζ = 0 the longitudinal modes have their shift for that direction.", "Wavevectors q are in the reciprocal axes of the conventional cell.", "The values leave out spin–orbit coupling.", "The remaining notes are on the crystal's structure and ground state.", "The gap in r²SCAN is typically 20 to 30% too narrow, by our tests."], "structure": {"cell": {"a": 9.463, "b": 6.16, "c": 5.681, "beta": 117.45}, "sites": [["Mg", "8f", 0.1642, 0.08, 0.0759], ["Ta", "4e", 0, 0.4109, 0.25], ["N", "4e", 0, 0.0994, 0.25], ["N", "8f", 0.156, 0.431, 0.0748]], "relaxed_in": "r²SCAN", "starting_structure": "a guess, made by putting other elements into another crystal's structure, and relaxing or resizing it with learned potentials"}, "values": {"has_imaginary_modes": false, "highest_frequency_cm-1": 854, "optical_frequencies_at_gamma_cm-1": [118, 145, 176, 228, 246, 258, 261, 302, 312, 318, 336, 336, 355, 363, 364, 375, 389, 390, 431, 493, 499, 517, 518, 537, 546, 548, 577, 614, 664, 674, 677, 802, 813], "highest_longitudinal_frequency_at_gamma_cm-1": 854, "frequencies_at_zone_boundary_cm-1": {"q = (1, 0, 0)": [80, 102, 119, 125, 182, 198, 225, 230, 243, 274, 298, 308, 308, 325, 343, 355, 369, 382, 390, 420, 421, 444, 462, 474, 500, 504, 526, 557, 579, 586, 672, 674, 685, 743, 806, 815], "q = (1/2, 1/2, 0)": [81, 93, 122, 142, 157, 180, 206, 225, 236, 269, 293, 305, 317, 325, 334, 335, 367, 379, 404, 410, 413, 434, 474, 479, 502, 526, 556, 563, 575, 589, 608, 651, 701, 753, 815, 839], "q = (1/2, 1/2, 1/2)": [92, 102, 125, 130, 181, 198, 200, 232, 265, 279, 291, 308, 313, 324, 346, 360, 371, 380, 407, 412, 437, 454, 461, 478, 496, 523, 525, 539, 593, 614, 647, 655, 701, 723, 815, 819], "q = (0, 0, 1/2)": [102, 102, 116, 116, 182, 182, 228, 228, 266, 266, 282, 282, 322, 322, 351, 351, 386, 386, 388, 388, 446, 446, 464, 464, 504, 504, 556, 556, 575, 575, 674, 674, 731, 731, 806, 806], "q = (1, 0, 1/2)": [131, 131, 136, 136, 176, 176, 238, 238, 273, 273, 291, 291, 332, 332, 356, 356, 358, 358, 428, 428, 445, 445, 476, 476, 523, 523, 545, 545, 614, 614, 655, 655, 683, 683, 803, 803]}, "dispersion_cm-1": {"(ζ, 0, 0)": {"ζ = 0": [0, 0, 0, 118, 157, 176, 228, 246, 258, 261, 302, 318, 336, 336, 341, 355, 364, 375, 389, 390, 416, 431, 493, 500, 517, 518, 537, 548, 556, 614, 664, 674, 677, 734, 802, 813], "ζ = 1/2*": [60, 69, 112, 121, 173, 188, 211, 237, 250, 267, 304, 305, 324, 330, 337, 353, 364, 391, 396, 400, 411, 436, 472, 496, 509, 521, 538, 548, 555, 608, 651, 676, 686, 742, 803, 814], "ζ = 1": [80, 102, 119, 125, 182, 198, 225, 230, 243, 274, 298, 308, 308, 325, 343, 355, 369, 382, 390, 420, 421, 444, 462, 474, 500, 504, 526, 557, 579, 586, 672, 674, 685, 743, 806, 815]}, "(0, ζ, 0)": {"ζ = 0": [0, 0, 0, 118, 145, 176, 228, 247, 258, 261, 302, 312, 318, 336, 338, 355, 363, 364, 375, 389, 405, 431, 499, 508, 518, 535, 537, 546, 548, 577, 614, 664, 674, 778, 813, 854], "ζ = 1/2*": [64, 87, 127, 128, 168, 181, 200, 229, 236, 260, 294, 310, 322, 327, 333, 341, 375, 382, 388, 403, 417, 440, 466, 478, 517, 523, 532, 553, 562, 599, 628, 671, 675, 759, 815, 844], "ζ = 1": [80, 102, 119, 125, 182, 198, 225, 230, 243, 274, 298, 308, 308, 325, 343, 355, 369, 382, 390, 420, 421, 444, 462, 474, 500, 504, 526, 557, 579, 586, 672, 674, 685, 743, 806, 815]}, "(0, 0, ζ)": {"ζ = 0": [0, 0, 0, 118, 172, 176, 228, 246, 259, 261, 302, 318, 336, 336, 350, 362, 364, 375, 389, 390, 395, 431, 493, 500, 517, 518, 537, 548, 563, 614, 664, 674, 677, 768, 802, 813], "ζ = 1/4*": [54, 61, 109, 121, 166, 188, 220, 241, 252, 262, 296, 305, 321, 333, 351, 362, 377, 386, 387, 390, 406, 437, 479, 496, 503, 510, 542, 552, 561, 605, 665, 674, 699, 758, 803, 813], "ζ = 1/2": [102, 102, 116, 116, 182, 182, 228, 228, 266, 266, 282, 282, 322, 322, 351, 351, 386, 386, 388, 388, 446, 446, 464, 464, 504, 504, 556, 556, 575, 575, 674, 674, 731, 731, 806, 806]}}, "density_of_states": {"bin_width_cm-1": 50, "percent_of_modes": [0, 3, 7, 5, 8, 7, 11, 11, 8, 7, 9, 6, 3, 6, 3, 1, 6, 0]}, "mean_frequency_cm-1": 409, "mean_frequency_by_element_cm-1": {"Mg": 320, "Ta": 182, "N": 545}, "debye_temperature_of_the_mean_frequency_K": 786, "widest_gap_cm-1": 24, "branch_groups": [{"branches": 34, "range_cm-1": [0, 778], "kinetic_energy_percent": {"N": 47, "Mg": 35, "Ta": 18}}, {"branches": 2, "range_cm-1": [802, 854], "kinetic_energy_percent": {"N": 97}}], "zero_point_energy_meV_per_atom": 76.2, "vibrational_free_energy_meV_per_atom": {"50 K": 76, "100 K": 75, "200 K": 69, "298 K": 56, "600 K": -18, "1000 K": -170}, "vibrational_entropy_J_per_K_mol_atoms": {"50 K": 0.7, "100 K": 3.1, "200 K": 9.5, "298 K": 15.8, "600 K": 30.3, "1000 K": 42.3}, "isochoric_heat_capacity_J_per_K_mol_atoms": {"50 K": 1.7, "100 K": 5.7, "200 K": 13.4, "298 K": 17.9, "600 K": 22.7, "1000 K": 24.1}, "isochoric_specific_heat_at_298_K_J_per_g_K": 0.395, "mean_on_site_force_constant_N_per_m": {"Mg": 159, "Ta": 539, "N": 266}, "rms_displacement_along_one_axis_at_298_K_Å": {"Mg": 0.071, "Ta": 0.055, "N": 0.067}, "rms_displacement_along_one_axis_at_0_K_Å": {"Mg": 0.049, "Ta": 0.026, "N": 0.051}, "rms_displacement_by_axis_at_298_K_Å": {"Mg": {"a": 0.068, "b": 0.073, "c": 0.071}, "Ta": {"a": 0.058, "b": 0.054, "c": 0.05}, "N": {"a": 0.064, "b": 0.071, "c": 0.065}}}, "ground_state": {"method": "r²SCAN", "program": "dft", "energy_above_hull_meV_per_atom": 0, "magnetic_order": "none"}, "notes_on_the_results": {"notes": ["The zone's boundary is listed only where a wave doubles the cell. The softest mode there has 87% of its kinetic energy on Ta, and moves the atoms mostly along c. Ta moves furthest."]}, "run_times": {"this_property": ["r²SCAN single point (12 atoms, 192 k-points): 16 s on 4 vCPUs (AMD EPYC).", "r²SCAN single point, 84 runs: from 8 s (12 atoms, 192 k-points) to 27 s (24 atoms, 96 k-points) on 16 vCPUs (AMD EPYC), summing to 24 min.", "r²SCAN DFPT permittivity and Born charges with their ground state (12 atoms, 105 k-points, further k-points of its own for the field's response): 11 s on 16 vCPUs (AMD EPYC).", "phonopy, phonon spectrum and thermal properties from given force constants (12 atoms): 3 s on 4 vCPUs (AMD EPYC).", "phonopy, phonon density of states from given force constants (12 atoms): 3 s on 4 vCPUs (AMD EPYC).", "phonopy, phonon dispersion from given force constants (12 atoms): 2 s on 4 vCPUs (AMD EPYC).", "Together these used 6.5 vCPU-hours."]}}